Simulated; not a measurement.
{"formula": "SrAl2Te4", "space_group": "P4/nbm", "property": "band gap", "method": {"name": "HSE06, without phonons or spin–orbit coupling, but for the values that name the coupling", "program": "dft", "known_error": "In our tests on 150 semiconductors to which it gave 1 to 4 eV, HSE06 missed the measured gap by 0.3 eV on average, and was up to about 1 eV too narrow in ionic ones."}, "notes": ["The change that spin–orbit coupling makes to the gap is from HSE06 made self-consistent with it.", "In our tests on 16 gaps under 4 eV, HSE06 with the coupling was 0.2 eV narrower than measured on average, and it can be 1 eV narrower in an ionic crystal."], "structure": {"origin_choice": 2, "cell": {"a": 8.291, "c": 6.71}, "sites": [["Sr", "2a", 0.25, 0.25, 0], ["Al", "2c", 0.75, 0.25, 0], ["Al", "2d", 0.75, 0.25, 0.5], ["Te", "8m", 0.077, 0.923, 0.2495]], "relaxed_in": "r²SCAN+rVV10", "starting_structure": "a guess, made by putting other elements into another crystal's structure, and relaxing or resizing it with learned potentials"}, "values": {"band_gap_eV": 2.16, "gap_type": "direct", "valence_top_at": "Γ", "conduction_bottom_at": "Γ", "least_direct_gap_eV": 2.16, "band_gap_with_spin_orbit_eV": 1.93, "least_direct_gap_with_spin_orbit_eV": 1.93}, "ground_state": {"method": "r²SCAN+rVV10", "program": "dft", "energy_above_hull_meV_per_atom": 0, "band_gap_eV": 1.85, "band_gap_with_spin_orbit_eV": 1.66, "magnetic_order": "none"}, "run_times": {"this_property": ["HSE06 single point with band energies (14 atoms, 36 k-points, bands at 3 k-points): 22 s on 16 vCPUs (AMD EPYC).", "HSE06 single point (14 atoms, 8 k-points): 11 s on 16 vCPUs (AMD EPYC).", "HSE06+SOC single point (14 atoms, 8 k-points): 58 s on 16 vCPUs (AMD EPYC).", "Together these used 24 vCPU-minutes."]}}